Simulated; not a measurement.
{"series": "Single impacts of F on fluorinated monoclinic HfO₂(-111), with 18.3 F per nm², along the normal, aimed at point 1 of an evenly scattered sequence", "what_changes": "the impact's energy", "about": "These values are gathered from the members' own records, and the series may have further members that aren't given here. A pair of members is compared in the methods that have both. The methods disagree on it if two put it in opposite orders, each by more than any stated margin, and it's otherwise too close to tell if one is within that margin. Signs are counted likewise. A percentage is null where the mean size is within the margin. Agreement between methods doesn't show that they're right.", "quantities": [{"quantity": "the share of its energy that the projectile takes away, in %", "methods_and_checks": ["Each value is from one trajectory of a neutral atom into a slab at rest, by Born–Oppenheimer dynamics in VASP in the functional that is named. It hasn't been checked against measurements. The periodic cells are small, which can change what leaves and the damage. Such cells were tested against much larger ones with Ar, on a learned potential. Where either cell lost an atom off its top, both lost as many in about 70%. The counts of broken bonds differed by 28% of their mean. Bonds are judged by distance."], "members": [{"member": "5 eV", "note": "In r²SCAN: The F stays, and once relaxed lies 1.1 Å above the host's top, bonded to 2 Hf (2.09 to 2.12 Å). Nothing leaves within 238 fs. Once relaxed, the slab's remaining atoms are within 0.9 Å of their places, and no bond between them is broken or new. Its own record lists a doubt.", "r²SCAN": 0.0}, {"member": "25 eV", "note": "In r²SCAN: The F stays, and once relaxed lies 1.8 Å beneath the host's top, bonded to 3 Hf (2.10 to 2.31 Å). Nothing leaves within 252 fs. Once relaxed, atoms of the slab that have moved by over 1 Å: 1 O and 3 F (the deepest began 1.7 Å beneath the host's top). The furthest move is 1.82 Å. Bonds between its remaining atoms that are broken: 2 Hf–O and 2 Hf–F. New ones: 1 Hf–O and 1 Hf–F (2.20 to 2.34 Å).", "r²SCAN": 0.0}]}, {"quantity": "the projectile's greatest depth beneath the host's highest atom, in Å", "methods_and_checks": ["Each value is from one trajectory of a neutral atom into a slab at rest, by Born–Oppenheimer dynamics in VASP in the functional that is named. It hasn't been checked against measurements."], "members": [{"member": "5 eV", "note": "Its own record lists a doubt.", "r²SCAN": -0.58}, {"member": "25 eV", "r²SCAN": 2.31}]}, {"quantity": "the greatest kinetic energy of any of the slab's atoms, in eV", "methods_and_checks": ["Each value is from one trajectory of a neutral atom into a slab at rest, by Born–Oppenheimer dynamics in VASP in the functional that is named. It hasn't been checked against measurements."], "members": [{"member": "5 eV", "note": "Its own record lists a doubt.", "r²SCAN": 1.41}, {"member": "25 eV", "r²SCAN": 8.96}]}, {"quantity": "the potential energy at the step with the greatest force on the projectile, in eV", "methods_and_checks": ["Single points in VASP on structures from one r²SCAN trajectory for each member, counted from the slab at rest and the projectile far away. All the methods share those structures, and what an impact leaves is partly chance, so their agreement doesn't make a jump between members a trend. No such energy has been checked against a measurement."], "members": [{"member": "5 eV", "note": "Its own record lists a doubt.", "r²SCAN": 1.18, "r²SCAN+rVV10": 1.08, "PBEsol": 0.8, "RPBE": 1.47}, {"member": "25 eV", "r²SCAN": 11.55, "r²SCAN+rVV10": 11.36, "PBEsol": 10.45, "RPBE": 12.11}], "agreement": {"margin": 0.2, "all methods": {"on_each_member's_sign": {"agree": 2, "disagree": 0}, "on_each_pair's_order": {"agree": 1, "disagree": 0}}, "r²SCAN+rVV10 against r²SCAN": {"on_each_member's_sign": {"agree": 2, "disagree": 0}, "on_each_pair's_order": {"agree": 1, "disagree": 0}, "mean_difference": -0.145, "mean_absolute_difference_as_percent_of_the_mean_size": 2.3, "mean_absolute_difference_in_changes_between_members_as_percent_of_their_mean_size": 0.9}, "PBEsol against r²SCAN": {"on_each_member's_sign": {"agree": 2, "disagree": 0}, "on_each_pair's_order": {"agree": 1, "disagree": 0}, "mean_difference": -0.74, "mean_absolute_difference_as_percent_of_the_mean_size": 11.6, "mean_absolute_difference_in_changes_between_members_as_percent_of_their_mean_size": 6.9}, "RPBE against r²SCAN": {"on_each_member's_sign": {"agree": 2, "disagree": 0}, "on_each_pair's_order": {"agree": 1, "disagree": 0}, "mean_difference": 0.425, "mean_absolute_difference_as_percent_of_the_mean_size": 6.7, "mean_absolute_difference_in_changes_between_members_as_percent_of_their_mean_size": 2.6}}}, {"quantity": "the lasting energy of the relaxed slab and of all that left it, in eV", "methods_and_checks": ["Single points in VASP on structures from one r²SCAN trajectory for each member, counted from the slab at rest and the projectile far away. All the methods share those structures, and what an impact leaves is partly chance, so their agreement doesn't make a jump between members a trend. No such energy has been checked against a measurement. The periodic cells are small, which can change what leaves and the damage. Such cells were tested against much larger ones with Ar, on a learned potential. Where either cell lost an atom off its top, both lost as many in about 70%. The counts of broken bonds differed by 28% of their mean. Bonds are judged by distance."], "members": [{"member": "5 eV", "note": "Its own record lists a doubt.", "r²SCAN": -1.0, "r²SCAN+rVV10": -1.14, "PBEsol": -1.32, "RPBE": -0.6}, {"member": "25 eV", "r²SCAN": -0.63, "r²SCAN+rVV10": -0.67, "PBEsol": -0.92, "RPBE": -0.62}], "agreement": {"margin": 0.3, "all methods": {"on_each_member's_sign": {"agree": 2, "disagree": 0}, "on_each_pair's_order": {"agree": 0, "disagree": 0, "too_close_to_tell": 1}}, "r²SCAN+rVV10 against r²SCAN": {"on_each_member's_sign": {"agree": 2, "disagree": 0}, "on_each_pair's_order": {"agree": 1, "disagree": 0}, "mean_difference": -0.09, "mean_absolute_difference_as_percent_of_the_mean_size": 11.0, "mean_absolute_difference_in_changes_between_members_as_percent_of_their_mean_size": 27.0}, "PBEsol against r²SCAN": {"on_each_member's_sign": {"agree": 2, "disagree": 0}, "on_each_pair's_order": {"agree": 1, "disagree": 0}, "mean_difference": -0.305, "mean_absolute_difference_as_percent_of_the_mean_size": 37.4, "mean_absolute_difference_in_changes_between_members_as_percent_of_their_mean_size": 8.1}, "RPBE against r²SCAN": {"on_each_member's_sign": {"agree": 2, "disagree": 0}, "on_each_pair's_order": {"agree": 0, "disagree": 0, "too_close_to_tell": 1}, "mean_difference": 0.205, "mean_absolute_difference_as_percent_of_the_mean_size": 25.2, "mean_absolute_difference_in_changes_between_members_as_percent_of_their_mean_size": 105.4}}}]}